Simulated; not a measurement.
{"formula": "Rb4HgBr6", "space_group": "R-3c", "property": "Bader charges", "method": {"name": "r²SCAN+rVV10, with Bader's analysis of the density", "program": "our DFT code", "known_error": "In our tests on over 100 crystals, our DFT code's and VASP's mean charges of an element differed by 0.01 e in the median, and by about 0.3 e at most, in perchlorates, where our DFT code's match a calculation with all the electrons."}, "notes": ["A Bader charge is not an oxidation state: in a salt it's usually smaller, and in an alloy it also counts how the atoms share the space.", "Our own script averages the atoms' charges, and gives any maximum of the density on a bond between two like atoms of a non-metal or metalloid to those atoms.", "The values leave out spin–orbit coupling.", "The remaining notes are on the crystal's structure and ground state.", "The gap of a halide in r²SCAN+rVV10 is typically 25 to 35% too narrow, by our tests."], "structure": {"cell": {"a": 12.947, "c": 16.183}, "sites": [["Rb", "6a", 0, 0, 0.25], ["Rb", "18e", 0.3808, 0, 0.25], ["Hg", "6b", 0, 0, 0], ["Br", "36f", 0.0325, 0.1939, 0.3984]], "relaxed_in": "r²SCAN+rVV10", "starting_structure": "a guess, made by putting other elements into another crystal's structure, and relaxing or resizing it with learned potentials"}, "values": {"mean_charges_e": {"Rb": 0.85, "Hg": 0.75, "Br": -0.69}, "mean_basin_volumes_Å3": {"Rb": 28.4, "Hg": 21.1, "Br": 40.8}}, "ground_state": {"method": "r²SCAN+rVV10", "program": "our DFT code", "energy_above_hull_meV_per_atom": 0, "magnetic_order": "none"}, "notes_on_the_results": {"notes": ["The basins leave out 3% of the cell, where the density is under 0.001 electrons per bohr³."]}, "run_times": {"this_property": ["Our DFT code, r²SCAN+rVV10 single point with Bader charges (22 atoms, 54 k-points): 15 s on 16 vCPUs (Intel Xeon)."]}}